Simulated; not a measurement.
{"material": "Fm-3m Ni(100) on I4/mcm Ba₃SiO₅(001)", "family": "metals on semiconductors and insulators", "design": {"substrate": "Ba3SiO5", "film": "Ni", "fit": 1}, "method": "Our DFT code. r²SCAN+rVV10 with PAW at 480 eV and a dipole correction, on two stoichiometric slabs that meet at one interface, in vacuum. A metal's slab is about 12 Å thick, and another's about 18 to 22 Å, or less in the densest crystals. The learned potential PET-MAD, with D3, thins the strained film, relaxes each slab's far face, and searches the placings of a few stored endings. It moves a magnetic metal, and some other magnets, only as a whole, and those thin as a usual metal does. For up to three pairs of endings, DFT then relaxes up to 6 Å on each side of the interface, with the rest of the film rigid, and the same atoms of each slab alone. The values are those of the pair with the highest work of separation less the cost of its two cuts, which is the potential's less what the bare slabs gain in DFT. Band edges are the unstrained bulk crystals' in HSE06, plus spin–orbit shifts from r²SCAN in VASP where an element is as heavy as Cu (in a magnet, only with Se, Br, Te or I). They are lined up by the atoms' potentials in each slab's middle, and followed to the interface along any field there. Where a metal's carriers enter r²SCAN's own bands, they are read just behind the relaxed atoms. The crystals were relaxed once beforehand in VASP's r²SCAN+rVV10, and PET-MAD ranked their faces.", "check_against_measurements": {"summary": "The barriers were compared with published measurements on 249 pairs, whatever face was measured and with a pair's two barriers related by its measured gap, and were 0.45 eV off for electrons and 0.53 for holes (root mean square), with the largest misses on wide gaps. Their differences between two substrates under one metal beat predicting none, though for electrons only narrowly without the gaps of over 5 eV, but those between two metals on one substrate didn't: they were 0.44 eV off against 0.38, though 70% of those measured at 0.2 eV or more had the right sign. The works were compared with those of 62 pairs, mostly from liquid drops on ceramics or glass and then raised by 28% (the median by which the solid metals' calculated surface energies exceed their liquids' measured surface tensions), and were 0.76 J/m² too high on average, most of all on nitrides, SiC and diamond, and their differences were worse than predicting none (1.04 against 0.54 J/m²). The dipole is unchecked. Where two metals' barriers were calculated to differ by 0.65 eV or more, the measured difference was typically a third of that, so a ranking of metals is the calculation's, and may not hold in real contacts. The 25 electron barriers that were calculated at 0.6 eV or less, with 1.5 eV or more for holes, were 0.5 eV too low on average. About a fifth of the library was added after this comparison: most of its magnets, ordered alloys and semimetals, every crystal of over 24 atoms, and those with Pr, Nd or a noble gas. Eleven electron barriers with those metals, seven of them Cr's, were then 0.77 eV off, or 0.43 without Cr on BN, which was 2.2 eV too low. Three more were stopped unfinished.", "properties": {"electron barrier": {"bar": "missed, with an error in a change of substrate of 0.63 eV, against a bar of 0.40 and 1.31 for predicting no change", "least_change_taken_as_resolved": "0.65 eV"}, "hole barrier": {"bar": "missed, with an error in a change of substrate of 0.80 eV, against a bar of 0.40 and 1.71 for predicting no change", "least_change_taken_as_resolved": "0.8 eV"}}, "failed": {"a barrier's change between two metals on one substrate": "an error of 0.44 eV, against a bar of 0.40 and 0.38 for predicting no change", "work of separation": "an error in a change of 1.04 J/m², against a bar of 0.45 and 0.54 for predicting no change"}}, "known_limit": "Against measurements of liquid metals on crystals with a gap, this method's works of separation did worse than predicting no change. They are those of ideal, clean faces, and can be many times the measured ones, above all on diamond, SiC and nitrides. Our DFT code often warns that a k-mesh, which is shifted off Γ, lacks the crystal's symmetry. For 107 bulk crystals with that warning, the HSE06 gaps were within 0.1 eV of VASP's. Its effect on the slabs is untested.", "no_result": "The electrons did not reach self-consistency.", "run_times": ["structure search with the learned potential PET-MAD and D3 (135 atoms): 333 s on 16 vCPUs (AMD EPYC).", "r²SCAN+rVV10 potentials and edges of a bulk crystal in our DFT code (18 atoms): 9 s on 16 vCPUs (AMD EPYC).", "HSE06 band edges of a bulk crystal in our DFT code (18 atoms): 22 s on 16 vCPUs (Intel Xeon).", "r²SCAN+rVV10 relaxation of a slab in our DFT code, with no result: 8,990 s on 16 vCPUs (Intel Xeon).", "r²SCAN+rVV10 relaxation of a slab in our DFT code, 2 runs (63 to 72 atoms): 71 to 109 s each on 16 vCPUs (AMD EPYC, Intel Xeon).", "r²SCAN+rVV10 single point of a slab in our DFT code, 2 runs (63 to 72 atoms): 35 to 273 s each on 16 vCPUs (Intel Xeon)."]}